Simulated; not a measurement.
{"title": "Diffusion of S through VSi₂, as an interstitial", "series": ["Light impurities in VSi₂, between the sites", "S in silicides, between the sites"], "method": "Plane-wave PAW DFT in VASP 6.6.1, in a neutral periodic cell of the ideal crystal, of fixed size, with no spin–orbit coupling. The supercells have no spin, though PBEsol tested the guest's main structures for a moment. The learned potentials PET-MAD-S 1.6 and PET-OMat-S 1.0 proposed structures and shaped the optimiser's steps, and give none of the values. r²SCAN relaxed them with quicker settings: a coarse 2×2×2 k-mesh, a smearing of 0.2 eV, a cutoff of 400 eV, and softer PAW datasets, some with fewer semicore shells. Those also gave the guest's force constants, by central differences with the host held still. Its final energies are single points at 500 eV, with the recommended or harder datasets, on a 5×4×4 mesh in the coarse mesh's density (Harris's energy), extrapolated from a smearing of 0.1 eV to none. For those each structure was given any symmetry that it had within 0.1 Å, and stretched to those datasets' lattice, which was relaxed at 800 eV. r²SCAN+rVV10, PBEsol and RPBE gave single points at those structures on the coarse mesh, stretched to each one's own lattice (for r²SCAN+rVV10 only to first order, by the pressure), and take r²SCAN's correction for the mesh and its force constants. Each relaxed its own gases and elements.", "search": "Between them the potentials found 34 forms and tried 210 paths. r²SCAN's runs on those that could matter numbered 58 for single points, 2 for relaxations and 12 for searches for saddles. Each new saddle that converged was followed down to its ends. Twenty random cases were searched again, harder and from another seed but with the same potentials. They gave no path that was over 0.02 eV (1%) lower. The guest may push out a host atom that stays near, but the crystal has no other defect. In a real film, grain boundaries are often much faster than the lattice.", "definitions": "A migration barrier is the highest saddle of the lowest path found on which the guest can travel without end in those directions, over its lowest form. Directions are on the conventional cell's three axes. The diffusivity is a lone interstitial's, from harmonic transition-state theory for each hop found, summed over the crystal's network of them. It counts only the guest's own vibrations, and leaves out the host's, tunnelling, recrossing, expansion, melting and changes of phase. The theory fails where a barrier is under a few kT, and an error of 0.1 eV is 0.75 decades at 400 °C. The activation energy and D₀ are those of the tangent to ln D against 1/kT. The permeability is the interstitials' steady flux times a film's thickness, with 1 bar of each named gas on one side and no guest on the other. It assumes a dilute solution, surfaces in equilibrium with the gases, and that no compound of the guest forms, so under a reactive gas it's only a coefficient, to be scaled down to the guest's real activity. A relaxation volume is the defect's swelling of the crystal at a fixed shape: the rise in the cell's pressure times its volume, over the bulk modulus for an even scaling of the perfect crystal. A free crystal's can differ much where the crystal is anisotropic or its atoms shift under pressure, and a small one even in sign. The strain energy is roughly what the even swelling would release, and hasn't been taken off.", "known_errors": "We found no sound measurement for this sort of guest and host, so these values are unchecked. In tests, a still finer mesh moved barriers by up to 0.04 eV (3%) in eight cases, harder datasets at 600 eV by up to 0.01 eV (1%) in six, and a self-consistent density by as much in five. The fine mesh's own correction can be 0.2 eV (about 10%), so the path that the coarse one chose may not be quite the lowest. The cell's size wasn't tested. Relaxation volumes come from the coarse mesh, and were up to 12% off for five interstitials, and probably about 20% for copper's vacancy, though one doubtful test gave 50%. A hop that seemed to lie well under the highest had only one single point, which can miss its top.", "doubts": ["Some of these results are doubtful; see the notes after them."], "host": {"name": "VSi₂", "structure": "CrSi₂ type", "space_group": "P6_222 (180)", "r²SCAN lattice constants, Å": [4.532, 4.532, 6.327], "r²SCAN bulk modulus, under a uniform stretch with no relaxation, GPa": 189, "supercell": "162 sites, about 13 Å or more from their images", "formation energy, eV per atom": {"r²SCAN": -0.46, "r²SCAN+rVV10": -0.49, "PBEsol": -0.59, "RPBE": -0.45}, "r²SCAN mean Bader charges, e": {"V": 0.86, "Si": -0.43}}, "traps": "In r²SCAN, the Si vacancy binds this guest by 6.78 eV. In r²SCAN, the V vacancy binds this guest by 3.58 eV. With vacancies in equilibrium, r²SCAN has at most about 10^-35 of the guests as interstitials at 400 °C. So a measured diffusivity would be that much lower, unless the guest moves faster with vacancies, which wasn't calculated. Such traps lower the effective diffusivity, but not the steady permeation by interstitials.", "values": {"migration barrier within the (0 0 1) plane, eV": {"static": {"r²SCAN": 0.66, "r²SCAN+rVV10": 0.67, "PBEsol": 0.42, "RPBE": 0.29}, "with zero-point energies": {"r²SCAN": 0.65, "r²SCAN+rVV10": 0.66, "PBEsol": 0.41, "RPBE": 0.28}}, "migration barrier in all three dimensions, eV": {"static": {"r²SCAN": 0.91, "r²SCAN+rVV10": 0.92, "PBEsol": 0.73, "RPBE": 0.6}, "with zero-point energies": {"r²SCAN": 0.91, "r²SCAN+rVV10": 0.92, "PBEsol": 0.73, "RPBE": 0.59}}, "agreement": "r²SCAN, r²SCAN+rVV10, PBEsol and RPBE put the lowest static barrier from 0.29 to 0.67 eV, a spread of 58% of r²SCAN's value. Only r²SCAN is at its own minimum and saddle, which may explain part of that.", "directions": "At its barrier, travel within the (0 0 1) plane is by separate channels or layers that run different ways, and one guest keeps to one of them. They meet 0.92 eV over the lowest form, in r²SCAN with the quicker settings.", "diffusivity in the fastest direction": {"direction, in r²SCAN at 400 °C": "within the (0 0 1) plane", "log₁₀ D, with D in m²/s": {"100 °C": {"r²SCAN": -15.4, "r²SCAN+rVV10": -15.5, "PBEsol": -12.1, "RPBE": -10.3}, "400 °C": {"r²SCAN": -11.5, "r²SCAN+rVV10": -11.6, "PBEsol": -9.7, "RPBE": -8.7}, "800 °C": {"r²SCAN": -9.7, "r²SCAN+rVV10": -9.8, "PBEsol": -8.6, "RPBE": -8.0}}, "activation energy at 400 °C, eV": {"r²SCAN": 0.64, "r²SCAN+rVV10": 0.65, "PBEsol": 0.39, "RPBE": 0.26}, "log₁₀ D₀ at 400 °C, with D₀ in m²/s": {"r²SCAN": -6.7, "r²SCAN+rVV10": -6.7, "PBEsol": -6.7, "RPBE": -6.7}}, "diffusivity in the slowest direction": {"direction, in r²SCAN at 400 °C": "along [0 0 1]", "log₁₀ D, with D in m²/s": {"100 °C": {"r²SCAN": -18.4, "r²SCAN+rVV10": -18.6, "PBEsol": -16.0, "RPBE": -14.2}, "400 °C": {"r²SCAN": -13.0, "r²SCAN+rVV10": -13.1, "PBEsol": -11.6, "RPBE": -10.6}, "800 °C": {"r²SCAN": -10.5, "r²SCAN+rVV10": -10.5, "PBEsol": -9.6, "RPBE": -9.0}}, "activation energy at 400 °C, eV": {"r²SCAN": 0.9, "r²SCAN+rVV10": 0.91, "PBEsol": 0.72, "RPBE": 0.59}, "log₁₀ D₀ at 400 °C, with D₀ in m²/s": {"r²SCAN": -6.2, "r²SCAN+rVV10": -6.2, "PBEsol": -6.2, "RPBE": -6.2}}, "log₁₀ of the permeability in the fastest direction, in atoms m⁻¹ s⁻¹": {"under S₂": {"100 °C": {"r²SCAN": -56.7, "r²SCAN+rVV10": -54.7, "PBEsol": -46.7, "RPBE": -52.7}, "400 °C": {"r²SCAN": -24.0, "r²SCAN+rVV10": -22.9, "PBEsol": -18.4, "RPBE": -21.8}, "800 °C": {"r²SCAN": -8.8, "r²SCAN+rVV10": -8.1, "PBEsol": -5.3, "RPBE": -7.4}}, "under H₂S and H₂": {"100 °C": {"r²SCAN": -64.6, "r²SCAN+rVV10": -62.6, "PBEsol": -56.6, "RPBE": -60.1}, "400 °C": {"r²SCAN": -27.3, "r²SCAN+rVV10": -26.2, "PBEsol": -22.9, "RPBE": -24.8}, "800 °C": {"r²SCAN": -9.9, "r²SCAN+rVV10": -9.2, "PBEsol": -7.2, "RPBE": -8.4}}}}, "the lowest form, in r²SCAN": {"form": "The guest lies 1.66 Å from the nearest site, which is one of Si.", "guest's nearest atoms' distances, Å": {"Si": [2.19, 2.19, 2.19, 2.19], "V": [2.49, 2.49, 2.49, 2.49]}, "guest's Bader charge, e": -2.01, "guest's Bader volume, Å³": 16.8, "quanta of the guest's vibrations, meV": [40, 41, 47], "relaxation volume, Å³": 18.2, "strain energy of the fixed cell, eV": 0.1, "atoms around the guest (x y z from it, Å)": "Si 1.60 0.62 -1.36; Si -0.26 1.70 1.36; Si 0.26 -1.70 1.36; Si -1.60 -0.62 -1.36; V 2.26 -0.05 1.06; V -2.26 0.05 1.06; V -1.17 1.93 -1.06; V 1.17 -1.93 -1.06; Si -1.15 0.59 3.24; Si -1.09 0.70 -3.24; Si 1.15 -0.59 3.24; Si 1.09 -0.70 -3.24"}, "the highest saddle for travel within the (0 0 1) plane, in r²SCAN": {"on a hop in which": "the guest moves 0.63 Å", "form": "The guest lies 1.66 Å from the nearest site, which is one of V.", "guest's nearest atoms' distances, Å": {"V": [2.1, 2.1], "Si": [2.13, 2.13, 2.55, 2.55, 2.67, 2.67]}, "guest's Bader charge, e": -1.71, "guest's Bader volume, Å³": 15.3, "quanta of the guest's vibrations across the path, meV": [43, 63], "relaxation volume, Å³": 24.6, "strain energy of the fixed cell, eV": 0.18, "atoms around the guest (x y z from it, Å)": "V -1.42 0.81 -1.32; V 1.42 0.81 1.32; Si -1.40 -0.97 1.27; Si 1.40 -0.97 -1.27; Si -1.13 2.02 1.07; Si 1.13 2.02 -1.07; Si -1.22 -2.08 -1.14; Si 1.22 -2.08 1.14; Si -0.01 1.30 3.20; Si 0.01 1.30 -3.20; V 0.03 -1.38 3.22; V -0.03 -1.38 -3.22"}, "the highest saddle for travel in all three dimensions, in r²SCAN": {"on a hop in which": "the guest moves 1.19 Å", "form": "The guest lies 1.49 Å from the nearest site, which is one of V.", "guest's nearest atoms' distances, Å": {"V": [2.03, 2.2], "Si": [2.06, 2.07, 2.55]}, "guest's Bader charge, e": -1.68, "guest's Bader volume, Å³": 15.4, "quanta of the guest's vibrations across the path, meV": [49, 71], "relaxation volume, Å³": 23.6, "strain energy of the fixed cell, eV": 0.16, "atoms around the guest (x y z from it, Å)": "V 2.02 0.10 0.21; Si -1.26 1.64 0.07; Si -1.29 -1.58 0.32; V -0.86 0.05 -2.02; Si 0.39 0.74 2.40; Si 1.50 1.38 -1.96; Si 1.58 -1.31 -1.97; V 0.36 -1.89 2.25; Si 1.59 -2.54 0.17; Si 1.53 2.69 0.15; Si -2.01 -0.55 2.35; V -3.19 0.02 0.17; Si -0.82 -2.57 -1.95; Si -0.73 2.68 -2.00"}, "path": {"about": "These hops can be repeated without end, with any steps between forms that differ by under 0.35 Å, which are taken to have no barrier and aren't listed. Energies here are r²SCAN's with the quicker settings, which can be 0.1 eV or more off, over form A, which is the lowest. A form with no energy wasn't fully relaxed in DFT, and its shape may be a learned potential's. A is in none of these hops, so the barrier includes their forms' height over it, and reaching them from A may cost more.", "forms": {"A": {"energy, eV": 0.0, "form": "The guest lies 1.66 Å from the nearest site, which is one of Si.", "guest's nearest atoms' distances, Å": {"Si": [2.19, 2.19, 2.19, 2.19], "V": [2.49, 2.49, 2.49, 2.49]}}, "B": {"energy, eV": 0.21, "form": "The guest is on a site of Si, 0.65 Å from its centre. An atom of Si (2.1 Å from the guest) lies off the sites, or shares one.", "guest's nearest atoms' distances, Å": {"Si": [2.09, 2.33, 2.37, 2.67], "V": [2.27, 2.32, 2.47, 2.55]}}, "C": {"energy, eV": null, "form": "The guest lies 1.49 Å from the nearest site, which is one of Si.", "guest's nearest atoms' distances, Å": {"V": [2.06, 2.08], "Si": [2.09, 2.29, 2.33, 2.65, 2.66]}}, "D": {"energy, eV": null, "form": "The guest lies 1.33 Å from the nearest site, which is one of Si. Site with no atom of its own within 0.7 Å: Si (1.3 Å from the guest). An atom of Si (2.1 Å from the guest) lies off the sites, or shares one.", "guest's nearest atoms' distances, Å": {"Si": [2.06, 2.31, 2.35, 2.63], "V": [2.07, 2.09]}}, "E": {"energy, eV": null, "form": "The guest lies 1.4 Å from the nearest site, which is one of Si. Sites with no atom of their own within 0.7 Å: Si (1.4 Å from the guest), Si (1.4 Å from the guest). An atom of Si (2.1 Å from the guest) lies off the sites, or shares one. An atom of Si (2.1 Å from the guest) lies off the sites, or shares one.", "guest's nearest atoms' distances, Å": {"V": [2.06, 2.3, 2.3], "Si": [2.07, 2.07]}}}, "hops": [{"from": "B", "to": "C", "top, eV": null, "note": "No saddle was shown to join these forms. The path is a learned potential's or a straight one, which DFT checked only by single points."}, {"from": "D", "to": "E", "top, eV": null, "note": "No saddle was shown to join these forms. The path is a learned potential's or a straight one, which DFT checked only by single points."}, {"from": "E", "to": "D", "top, eV": null, "note": "No saddle was shown to join these forms. The path is a learned potential's or a straight one, which DFT checked only by single points."}, {"from": "C", "to": "B", "top, eV": null, "note": "No saddle was shown to join these forms. The path is a learned potential's or a straight one, which DFT checked only by single points."}]}, "notes_on_the_results": {"doubts": ["A hop on the path lies only a little under the highest by a single point, and its saddle wasn't converged, so that barrier might be higher."]}, "run_times": ["a perfect crystal, relaxed in r²SCAN in VASP, 4 runs (1 to 9 atoms): 64 to 695 s each on 32 vCPUs (AMD EPYC, Intel Xeon).", "a perfect crystal, relaxed in PBEsol in VASP, 3 runs (1 to 9 atoms): 35 to 189 s each on 32 vCPUs (AMD EPYC, Intel Xeon).", "a perfect crystal, relaxed in RPBE in VASP, 3 runs (1 to 9 atoms): 33 to 356 s each on 32 vCPUs (AMD EPYC, Intel Xeon).", "a perfect crystal, relaxed in r²SCAN+rVV10 in VASP, 3 runs (1 to 9 atoms): 77 to 387 s each on 32 vCPUs (AMD EPYC).", "a reference gas, relaxed in r²SCAN in VASP, with its vibrations, 3 runs (2 to 3 atoms): 197 to 384 s each on 16 vCPUs (AMD EPYC).", "a reference gas, relaxed in PBEsol in VASP, with its vibrations, 3 runs (2 to 3 atoms): 159 to 232 s each on 16 vCPUs (AMD EPYC).", "a reference gas, relaxed in RPBE in VASP, with its vibrations, 3 runs (2 to 3 atoms): 90 to 222 s each on 16 vCPUs (AMD EPYC, Intel Xeon).", "a reference gas, relaxed in r²SCAN+rVV10 in VASP, with its vibrations, 3 runs (2 to 3 atoms): 550 to 1,131 s each on 16 vCPUs (AMD EPYC, Intel Xeon).", "single points in r²SCAN and r²SCAN+rVV10 in VASP, with Bader charges by critic2, and r²SCAN's levels on the fine mesh, 6 runs (162 to 163 atoms): 5,026 to 11,165 s each on 32 vCPUs (AMD EPYC, Intel Xeon).", "a PBEsol single point in VASP, on the coarse mesh, 6 runs (162 to 163 atoms): 1,096 to 1,896 s each on 16 vCPUs (AMD EPYC).", "a RPBE single point in VASP, on the coarse mesh, 6 runs (162 to 163 atoms): 1,456 to 2,137 s each on 16 vCPUs (AMD EPYC).", "a search for forms and paths with the learned potential PET-MAD-S 1.6, which only proposes structures (163 atoms): 2,116 s on 8 vCPUs (AMD EPYC).", "a search for forms and paths with the learned potential PET-OMat-S 1.0, which only proposes structures (163 atoms): 1,111 s on 8 vCPUs (Intel Xeon).", "the choice of the next runs, with any further paths from the learned potential PET-MAD-S 1.6, 9 runs: 2 to 5 s each on 4 vCPUs (AMD EPYC, Intel Xeon).", "a r²SCAN single point in VASP, to screen a proposed structure, 58 runs (163 atoms): 827 to 3,108 s each on 16 vCPUs (AMD EPYC, Intel Xeon).", "a r²SCAN relaxation in VASP, with the guest's force constants, 2 runs (163 atoms): 3,698 to 6,718 s each on 32 vCPUs (AMD EPYC).", "a r²SCAN search for a saddle in VASP, with the guest's force constants and a descent to its ends, 8 runs (163 atoms): 3,361 to 13,293 s each on 32 vCPUs (AMD EPYC, Intel Xeon).", "a r²SCAN search for a saddle in VASP, from an elastic band, with the guest's force constants and a descent to its ends, 4 runs (163 atoms): 8,223 to 10,396 s each on 32 vCPUs (AMD EPYC, Intel Xeon).", "PBEsol single points in VASP, with and without spin, 2 runs (163 atoms): 4,125 to 4,734 s each on 16 vCPUs (AMD EPYC)."]}